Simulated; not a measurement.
{"formula": "Rb3B6O10Cl", "space_group": "R3m", "property": "effective masses", "method": {"name": "r²SCAN without spin–orbit coupling or phonons, as the bare bands' conductivity masses, averaged over each edge's carriers at 300 K", "program": "The DFT code and BoltzTraP2 26.3.1", "known_error": "We have no test on bands as narrow as its holes', whose masses depend strongly on the functional, and whose real carriers often hop as small polarons, while in our tests the electrons' masses of 12 semiconductors were 8% off HSE06's."}, "notes": ["A carrier's mass is the harmonic mean over directions.", "The distance to the next band is the least at one k-point, among the states within 0.1 eV of the edge.", "The remaining notes are on the crystal's structure and ground state.", "The gap in r²SCAN is typically 20 to 30% too narrow, by our tests."], "values": {"electron_mass_mₑ": 0.51, "electron_masses_by_direction_mₑ": {"in the ab plane": 0.52, "along c": 0.49}, "electron_density_of_states_mass_mₑ": 0.5, "effective_density_of_conduction_states_at_300_K_per_cm3": 9e+18, "conduction_bottom_at": "Γ", "distance_to_the_next_conduction_band_eV": 1.21, "hole_mass_mₑ": 11, "hole_masses_by_direction_mₑ": {"in the ab plane": 8.6, "along c": 20}, "hole_density_of_states_mass_mₑ": 19, "effective_density_of_valence_states_at_300_K_per_cm3": 2.1e+21, "valence_top_at": "Γ", "distance_to_the_next_valence_band_eV": 0.02}, "structure": {"cell": {"a": 10.257, "c": 9.06}, "sites": [["Rb", "9b", 0.156, 0.844, 0], ["B", "9b", 0.1474, 0.8526, 0.5588], ["B", "9b", 0.2461, 0.7539, 0.3442], ["O", "3a", 0, 0, 0.6798], ["O", "9b", 0.2176, 0.7824, 0.4947], ["O", "18c", 0.1045, 0.4373, 0.2643], ["Cl", "3a", 0, 0, 0.2115]], "relaxed_in": "r²SCAN", "starting_structure": "a guess, made by putting other elements into another crystal's structure, and relaxing or resizing it with learned potentials"}, "ground_state": {"method": "r²SCAN", "program": "dft", "energy_above_hull_meV_per_atom": 4, "magnetic_order": "none"}, "run_times": {"this_property": ["r²SCAN single point with band energies, 3 runs (20 atoms, 54 k-points): from 10 s (bands at 1 k-point) to 36 s (bands at 29 k-points) on 4 vCPUs (Intel Xeon), summing to 73 s.", "r²SCAN single point with band energies, 4 runs (20 atoms, 54 k-points): from 9 s (bands at 190 k-points) to 17 s (bands at 320 k-points) on 16 vCPUs, summing to 57 s.", "BoltzTraP2, band interpolation and Boltzmann transport (20 atoms, 7 bands, 371 irreducible k-points): 8 s on 4 vCPUs (Intel Xeon).", "Together these used 21 vCPU-minutes."]}}